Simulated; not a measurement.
{"series": "Local modes of Si_Ge–H_i in germanium, by charge", "what_changes": "the charge", "about": "These values are gathered from the members' own records, and the series may have further members that aren't given here. A pair of members is compared in the methods that have both. The methods disagree on it if two put it in opposite orders, each by more than any stated margin, and it's otherwise too close to tell if one is within that margin. Signs are counted likewise. A percentage is null where the mean size is within the margin. Agreement between methods doesn't show that they're right.", "quantities": [{"quantity": "the harmonic wavenumber of the highest local vibrational mode of the defect's light atoms and their neighbours, in cm⁻¹", "methods_and_checks": ["Plane-wave PAW DFT in VASP, by finite displacements, in cells of 64 to 224 sites. Each method relaxes the defect itself, on one fixed lattice. A mode counts as local only outside the host's phonon bands, so a defect with none may still vibrate faster than one whose mode lies in a gap between them. Another method's value is for the mode that is highest in r²SCAN, though it may not be that method's own highest. It's r²SCAN's value times their ratio, which may be from a smaller cell or fewer k-points. A small v is a vacancy. For modes of H, r²SCAN passed a check against 43 measured lines, mostly stretches, in Si, Ge, III–V and II–VI compounds and oxides. Taking the anharmonic fundamental where one is given, it was 3.3% off on average and 12% at worst, and its changes between defects in one host were 15% off, with the right sign in all 61 that were over 3%. Ten of those stretches have only a harmonic value, which was 5% too high on average. With the same anharmonic shifts, HSE06 was about 4% off (mostly too high), PBEsol 6% (mostly too low) and RPBE 3%."], "members": [{"member": "-1", "note": "In r²SCAN it lies 453% above the host's phonon bands. The light atom with the largest share is H (98%), which is nearest to Si at 1.57 Å.", "r²SCAN": 1642.0, "HSE06": 1603.0, "PBEsol": 1504.0, "RPBE": 1577.0}, {"member": "+1", "note": "In r²SCAN it lies 562% above the host's phonon bands. The light atom with the largest share is H (99%), which is nearest to Si at 1.57 Å and Ge at 1.69 Å.", "r²SCAN": 1964.0, "HSE06": 2004.0, "PBEsol": 1890.0, "RPBE": 1938.0}], "agreement": {"margin": 10.0, "all methods": {"on_each_member's_sign": {"agree": 2, "disagree": 0}, "on_each_pair's_order": {"agree": 1, "disagree": 0}}, "HSE06 against r²SCAN": {"on_each_member's_sign": {"agree": 2, "disagree": 0}, "on_each_pair's_order": {"agree": 1, "disagree": 0}, "mean_difference": 0.5, "mean_absolute_difference_as_percent_of_the_mean_size": 2.2, "mean_absolute_difference_in_changes_between_members_as_percent_of_their_mean_size": 24.5}, "PBEsol against r²SCAN": {"on_each_member's_sign": {"agree": 2, "disagree": 0}, "on_each_pair's_order": {"agree": 1, "disagree": 0}, "mean_difference": -106.0, "mean_absolute_difference_as_percent_of_the_mean_size": 5.9, "mean_absolute_difference_in_changes_between_members_as_percent_of_their_mean_size": 19.9}, "RPBE against r²SCAN": {"on_each_member's_sign": {"agree": 2, "disagree": 0}, "on_each_pair's_order": {"agree": 1, "disagree": 0}, "mean_difference": -45.5, "mean_absolute_difference_as_percent_of_the_mean_size": 2.5, "mean_absolute_difference_in_changes_between_members_as_percent_of_their_mean_size": 12.1}}}]}